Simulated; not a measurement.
{"reaction": "Ir(acac)(CO)2 + PH3 → Ir(PH2)(CO)2 + Hacac", "what": "Protolysis in the gas: the PH2 of PH3 takes the place of acac on Ir, and that leaves with its H.", "abbreviations": {"Hacac": "acetylacetone (enol), C5H8O2", "acac": "acetylacetonate, C5H7O2"}, "about": "One reaction of two uncharged molecules in the gas. The first is a precursor for atomic layer or chemical vapour deposition, a fragment of one or the product of its earlier exchanges, and the other a co-reactant, etchant, by-product or radical that it may meet. Such reactions run where doses overlap, and are only analogues of those on a surface. The reaction was listed by rule, so the same pair may react faster in another way, and its molecules may never have been made. Each is taken as a monomer, though some, such as BH3 and many of Al's, dimerise. Formulas show which atoms are joined, and no multiple bonds.", "method": {"program": "PySCF 2.15.1, in Gaussian basis sets with density fitting. Elements beyond Kr have scalar-relativistic core potentials, and lighter ones no relativity.", "search": "The learned potential OrbMol-v2 searched each molecule's shapes, conformers and spins. It sought the path from random guesses with the bonds half made, and by drawing the free molecules together, and followed each saddle down on both sides. Isomers of one complex are taken to interconvert freely.", "structures": "The lowest few forms of each molecule and the lowest path's saddles were relaxed in ωB97X-D3(BJ), in def2-TZVP with def2-SVP on C and H. So were that path's intermediates, and the reactants' complex and the deepest one where the potential binds them by over 34 kJ/mol, in one whole spin. That functional also gave the harmonic vibrations (by finite differences), the dipoles, the Mayer bond orders and the Hirshfeld charges, whose free atoms are spherical, spin-restricted Hartree–Fock ones.", "energies": "Single points on those structures in def2-TZVPD, with no counterpoise correction. ωB97M-V is the main method, and each molecule has the spin that is lowest in it. Open shells are unrestricted, and so is a singlet saddle, pair's complex or molecule with a partly filled d shell, where ωB97X-D3(BJ) finds that lower. Those states were tested for stability only in that functional, from which the others start. The d⁰ molecules of Cr, Ru and Os were tested too, unless a doubt says otherwise, but are taken as open shells only where all four functionals prefer that by 8 kJ/mol or more, since exact exchange favours it. Other singlet molecules are restricted and untested. r²SCAN has no exact exchange, and usually puts barriers too low. Spin–orbit coupling is left out, but for the levels of free O, OH and halogen atoms, which are from separate first-order PBE0 runs in our DFT code.", "thermal_terms": "Ideal gases at 1 bar, of rigid rotors with unscaled harmonic vibrations, each in one conformer. The entropy of modes under about 100 cm⁻¹ is damped by Grimme's formula. All the methods share these terms.", "rates": "Transition-state theory from the free reactants over each saddle, with Eckart's tunnelling. That is in series with their meeting, as hard spheres 5 Å across, and with the products' parting, by detailed balance with such a meeting (or for a single product, with its falling apart at kT/h). They're forward rates, in the limit of high pressure, with any complex in a steady state. An error of 10 kJ/mol changes one eightfold at 300 °C. The shared entropies' error can be tenfold too, and isn't in the spread."}, "known_errors": ["Against measurements on small molecules, ωB97M-V missed three of our five marks. Its reaction enthalpies are off by 7 kJ/mol on average (8%) in 27 cases with no transition metal, which passed, and by 20 (24%) in 14 with one, which missed. Its 16 rates of abstraction are off threefold on average, which passed. Its 12 other rates are off twentyfold, and their changes between like cases by 106%, which missed. The worst are its only two of transition metals: Ti(NMe2)4 with NH3 is ten million times too slow, for no known reason, and Fe(CO)4 with H2, which changes spin, 20,000 times too fast. Its 20 activation energies are off by 7 kJ/mol (42%), which missed. In that order CCSD(T), which lacks that Ti case, is off by 6%, 16%, elevenfold, eightfold and 21%. Four more cases have no calculated rate. Nearly all the rates are of silanes and germanes, and none is of Mo, W, Ru, Rh or Ir, nor of an exchange between centres, a silylation, an addition to an oxo or a transfer of O.", "In 47 random cases with a rate, most of them small, a separate search from other random starts gave one over ten times higher in 1 (2%), by 300,000 times, and over ten times lower in 2.", "DFT refines only the potential's lowest saddle for a stage, unless that fails. "], "molecules": {"Ir(acac)(CO)2": {"spin": "singlet", "reacting_bonds": ["Ir–O 2.04 Å, order 0.47; summed over that group's 2 donor atoms, 0.94"], "charges_e": ["Ir +0.09"], "dipole_D": 4.24, "symmetry_number": 2}, "PH3": {"spin": "singlet", "reacting_bonds": ["H–P 1.42 Å, order 0.98"], "dipole_D": 0.72, "symmetry_number": 3}, "Ir(PH2)(CO)2": {"spin": "singlet", "reacting_bonds": ["Ir–P 2.19 Å, order 1.43"], "charges_e": ["Ir -0.06"], "dipole_D": 1.58, "symmetry_number": 2}, "Hacac": {"spin": "singlet", "reacting_bonds": ["H–O 1.01 Å, order 0.86"], "dipole_D": 3.23, "symmetry_number": 1}}, "reaction_enthalpy_at_298_K_kJ_mol": {"ωB97M-V": 147.2, "PW6B95-D3(BJ)": 135.9, "PBE0-D3(BJ)": 127.5, "r²SCAN-D4": 135.6, "range": "19.7 kJ/mol, 14% of their mean size", "signs": "agree"}, "of_which_zero_point_kJ_mol": 5.8, "reaction_entropy_at_298_K_J_mol_K": 47.9, "ωB97M-V_reaction_free_energy_at_1_bar_kJ_mol": {"100 °C": 129.1, "200 °C": 124.0, "300 °C": 118.9, "400 °C": 113.7}, "paths": [{"whole_spin": "singlet", "tries": 176, "path": "The lowest found. A lower one may exist.", "stages": [{"saddle_between": "the reactants' complex and the products' complex, by descents in DFT", "imaginary_mode_cm-1": "1221i", "enthalpy_over_the_free_reactants_at_298_K_kJ_mol": {"ωB97M-V": 64.7, "PW6B95-D3(BJ)": 61.3, "PBE0-D3(BJ)": 42.5, "r²SCAN-D4": 49.5, "range": "22.2 kJ/mol, 41% of their mean size", "signs": "agree"}, "of_which_zero_point_kJ_mol": -2.7, "entropy_at_298_K_J_mol_K": -134.3, "parting": ["Ir–O 2.07 Å, order 0.37", "H–P 1.68 Å, order 0.56"], "forming": ["Ir–P 2.37 Å, order 0.78", "H–O 1.26 Å, order 0.41"], "charge_on_the_first_reactants_atoms_e": -0.13, "structure_Å": "Ir 0.00 0.00 0.00; C 2.28 2.68 0.72; H 1.36 3.27 0.87; H 3.15 3.30 0.94; H 2.32 2.39 -0.35; C 2.23 1.44 1.57; O 1.18 0.72 1.54; C 3.32 1.11 2.39; H 4.11 1.85 2.50; C 3.50 -0.11 3.10; C 4.63 -0.19 4.09; H 4.21 -0.38 5.09; H 5.27 -1.04 3.84; H 5.23 0.73 4.13; O 2.82 -1.18 3.00; C -0.95 -0.93 -1.26; O -1.53 -1.54 -2.05; C -0.59 1.68 -0.66; O -0.96 2.68 -1.08; P 0.86 -1.99 0.97; H 1.33 -2.93 0.04; H 1.98 -1.48 2.11; H -0.17 -2.77 1.55"}], "lowest_complexes_found": [{"what": "the products' complex", "enthalpy_over_the_free_reactants_at_298_K_kJ_mol": {"ωB97M-V": 22.0, "PW6B95-D3(BJ)": 22.7, "PBE0-D3(BJ)": 10.8, "r²SCAN-D4": 20.0, "range": "11.9 kJ/mol, 63% of their mean size", "signs": "agree"}, "entropy_at_298_K_J_mol_K": -130.0, "parting": ["Ir–O 2.13 Å, order 0.26", "H–P 4.02 Å, order 0.00"], "forming": ["Ir–P 2.39 Å, order 0.89", "H–O 0.99 Å, order 0.91"], "charge_on_the_first_reactants_atoms_e": 0.05}]}], "rates": {"°C": [100, 200, 300, 400], "log10_rate_constant_cm3_per_molecule_and_s": {"ωB97M-V": [-27.7, -23.2, -20.4, -18.5], "PW6B95-D3(BJ)": [-26.1, -22.0, -19.4, -18.0], "PBE0-D3(BJ)": [-24.9, -21.1, -18.6, -16.9], "r²SCAN-D4": [-26.0, -22.0, -19.3, -17.5], "range": [2.8, 2.1, 1.8, 1.6]}, "ωB97M-V_log10_chance_per_collision": [-18.3, -13.9, -11.0, -9.2], "ωB97M-V_limited_at_300_°C_by": "the products' parting, so this is only a ceiling, and the need to line up can make the real rate far lower", "ωB97M-V_tunnelling_factor_at_the_highest_saddle": [1.0, 1.0, 1.0, 1.0]}, "run_times": ["search over shapes, conformers and spins, with the learned potential OrbMol-v2, 4 runs (4 to 19 atoms): 14 to 107 s each on 4 vCPUs (AMD EPYC, Intel Xeon).", "ωB97X-D3(BJ) relaxations and vibrations, and single points in four functionals, in PySCF, 2 runs (8 to 19 atoms): 1,615 to 3,722 s each on 16 vCPUs (AMD EPYC).", "ωB97X-D3(BJ) relaxations and vibrations, and single points in four functionals, in PySCF (4 atoms): 21 s on 4 vCPUs (AMD EPYC).", "ωB97X-D3(BJ) relaxations and vibrations, and single points in four functionals, in PySCF (15 atoms): 399 s on 8 vCPUs (AMD EPYC).", "search for a reaction's path, with the learned potential OrbMol-v2, 2 runs (23 atoms): 1,191 to 1,360 s each on 16 vCPUs (AMD EPYC).", "ωB97X-D3(BJ) saddle search and vibrations, and single points in four functionals, in PySCF (23 atoms): 6,509 s on 16 vCPUs (AMD EPYC).", "ωB97X-D3(BJ) relaxation of a complex, its vibrations, and single points in four functionals, in PySCF (23 atoms): 3,128 s on 16 vCPUs (Intel Xeon)."]}